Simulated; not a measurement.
{"material": "I4/mmm MoSi₂(101) on Pnma LaAsTe(001)", "family": "metals on semiconductors and insulators", "design": {"substrate": "LaAsTe", "film": "MoSi2", "fit": 1}, "method": "One abrupt interface between two stoichiometric slabs in vacuum, at 0 K, with the film strained to the substrate. Indices are on the axes of each space group's standard setting. Each crystal was relaxed beforehand in r²SCAN+rVV10 in VASP. The learned potential PET-MAD ranked its faces and endings, and with D3 chose the arrangement, and but for magnetic metals and some other magnets set the film's thinning and inner displacements and each slab's far face, which DFT holds as they are. r²SCAN+rVV10 in our DFT code (PAW, 480 eV, dipole correction) relaxed up to 6 Å on each side of the interface, and the same atoms of each slab alone, for up to three pairs of endings. The values are those of the pair with the highest work of separation less the cost of its two cuts, which is the potential's less what the bare slabs gain in DFT. Band edges are those of the unstrained bulk crystals in HSE06, plus any spin–orbit shift, lined up by the atoms' potentials in each slab's middle, and followed to the interface along any field there. The spin–orbit shifts of LaAsTe are HSE06's own, on that build. They're how far the whole zone's edges move, against the mean potential, when the coupling is turned on.", "check_against_measurements": {"summary": "The barriers were compared with published measurements on 249 pairs, whatever face was measured and with a pair's two barriers related by its measured gap, and were 0.45 eV off for electrons and 0.53 for holes (root mean square), with the largest misses on wide gaps. Their differences between two substrates under one metal beat predicting none, though for electrons only narrowly without the gaps of over 5 eV, but those between two metals on one substrate didn't: they were 0.44 eV off against 0.38, though 70% of those measured at 0.2 eV or more had the right sign. The works were compared with those of 62 pairs, mostly from liquid drops on ceramics or glass and then raised by 28% (the median by which the solid metals' calculated surface energies exceed their liquids' measured surface tensions), and were 0.76 J/m² too high on average, most of all on nitrides, SiC and diamond, and their differences were worse than predicting none (1.04 against 0.54 J/m²). The dipole is unchecked. Where two metals' barriers were calculated to differ by 0.65 eV or more, the measured difference was typically a third of that, so a ranking of metals is the calculation's, and may not hold in real contacts. The 25 electron barriers that were calculated at 0.6 eV or less, with 1.5 eV or more for holes, were 0.5 eV too low on average. About a fifth of the library was added after this comparison: most of its magnets, ordered alloys and semimetals, every crystal of over 24 atoms, and those with Pr, Nd or a noble gas. Eleven electron barriers with those metals, seven of them Cr's, were then 0.77 eV off, or 0.43 without Cr on BN, which was 2.2 eV too low. Three more were stopped unfinished.", "properties": {"electron barrier": {"bar": "missed, with an error in a change of substrate of 0.63 eV, against a bar of 0.40 and 1.31 for predicting no change", "least_change_taken_as_resolved": "0.65 eV"}, "hole barrier": {"bar": "missed, with an error in a change of substrate of 0.80 eV, against a bar of 0.40 and 1.71 for predicting no change", "least_change_taken_as_resolved": "0.8 eV"}}, "failed": {"a barrier's change between two metals on one substrate": "an error of 0.44 eV, against a bar of 0.40 and 0.38 for predicting no change", "work of separation": "an error in a change of 1.04 J/m², against a bar of 0.45 and 0.54 for predicting no change"}}, "known_limit": "Against measurements of liquid metals on crystals with a gap, this method's works of separation did worse than predicting no change. They are those of ideal, clean faces, and can be many times the measured ones, above all on diamond, SiC and nitrides.", "warnings": ["Nothing tests how far the two crystals would react in time, or whether this interface could be grown. Other faces, endings or oxygen contents can give very different values."], "caution": "Some of these results are doubtful; see the notes after them.", "substrate": {"formula": "LaAsTe", "space_group": "Pnma", "lattice_lengths_A": [7.898, 4.183, 10.36], "face": "(001)", "cells_in_the_ending": 1, "outer_planes_before_relaxing": "LaTe, As at 1.2 Å, As at 2.0 Å", "on_the_relaxed_bare_face": "each element's outermost atom lies at a depth of 0.0 Å for Te, 0.5 Å for La and 1.2 Å for As", "hse06_gap_eV": 0.4, "r2scan_rvv10_gap_without_spin_orbit_coupling_eV": 0.27, "spin_orbit_coupling_included": true, "bare_ionisation_energy_eV": 4.13, "bare_electron_affinity_eV": 3.73}, "film": {"formula": "MoSi2", "space_group": "I4/mmm", "lattice_lengths_A": [3.198, 3.198, 7.817], "face": "(101)", "cells_in_the_ending": 1, "outer_planes_before_relaxing": "Si, Mo at 1.0 Å, Si at 2.0 Å, Si at 3.0 Å", "on_the_relaxed_bare_face": "each element's outermost atom lies at a depth of 0.0 Å for Si and 0.9 Å for Mo", "note": "The lattice lengths are the unstrained crystal's, and the bare levels the strained film's.", "bare_work_function_eV": 5.15}, "fit": "5 cells of MoSi₂(101) on 2 of LaAsTe(001), with [10-1] along [010], in 66.1 Å² and 120 atoms; the film is strained by −0.9% and −1.2% in the plane and +0.6% along its normal", "values": {"electron_barrier_eV": 0.03, "hole_barrier_eV": 0.37, "work_of_separation_J_per_m2": 1.29, "shortest_distance_across_A": 2.54, "interface_dipole_eV": 1.38}, "standard_errors": {"electron_barrier_eV": 0.2, "hole_barrier_eV": 0.2, "interface_dipole_eV": 0.2}, "definitions": {"electron_barrier_eV": "The substrate's conduction edge less the Fermi level.", "hole_barrier_eV": "The Fermi level less the substrate's valence edge.", "work_of_separation_J_per_m2": "The energy to part the interface into two relaxed slabs, with the film still strained.", "shortest_distance_across_A": "The shortest distance between an atom of the substrate and one of the film.", "interface_dipole_eV": "How far joining raises the film's levels against the substrate's, from where a common vacuum level puts them.", "standard_errors": "Rough allowances for tied endings, a field in a slab, charge in r²SCAN's bands or a semimetal's gap on the k-mesh. They aren't statistical, and leave out the method's own error."}, "search": ["the learned potential PET-MAD, with D3's dispersion, relaxed 32 placings, and has a work of separation of 1.44 J/m² for this one", "LaAsTe ends, before relaxing and in one cell of its face, in LaTe, As at 1.2 Å, As at 2.0 Å", "MoSi₂ ends, before relaxing and in one cell of its face, in Si, Mo at 1.0 Å, Si at 2.0 Å, Si at 3.0 Å"], "other_endings": [], "bonding": "shortest distance across 2.54 Å (Si–Te, the film's atom first); contacts within 1.17 times their covalent radii and 0.7 Å of both atoms' shortest: Si–Te 3.0 per nm² at 2.54–2.56 Å, Si–La 6.1 per nm² at 3.00–3.52 Å, Mo–Te 3.0 per nm² at 3.05–3.13 Å, Mo–La 4.5 per nm² at 3.36–3.73 Å", "structure": {"cell_A": [[-8.367, 0.0, 0.0], [-4.183, -7.898, 0.0], [0.0, 0.0, 50.4]], "symbols": "La Te As As Te La La Te As As Te La La Te As As Te La La Te As As Te La La Te As As Te La La Te As As Te La La Te As As Te La La Te As As Te La La Te As As Te La La Te As As Te La Si Mo Si Si Mo Si Si Mo Si Si Mo Si Si Mo Si Si Mo Si Si Mo Si Si Mo Si Si Mo Si Si Mo Si Si Mo Si Si Mo Si Si Mo Si Si Mo Si Si Mo Si Si Mo Si Si Mo Si Si Mo Si Si Mo Si Si Mo Si", "substrate_atoms": 60, "positions_from_the_learned_potential_A": [[-5.22, -2.45, 7.34], [-7.32, -4.64, 6.75], [-5.23, -7.3, 7.97], [-7.32, -0.66, 8.88], [-5.23, -3.37, 10.28], [-7.32, -5.77, 10.03], [-7.32, -1.76, 12.1], [-5.23, -7.17, 12.15], [-7.32, -4.65, 13.31], [-5.23, -3.25, 14.11], [-7.32, -0.73, 15.27], [-5.23, -6.13, 15.33], [-5.23, -2.18, 17.28], [-7.32, -4.68, 17.33], [-5.23, -7.2, 18.49], [-7.32, -0.7, 19.29], [-5.23, -3.22, 20.45], [-7.32, -5.71, 20.51], [-7.32, -1.76, 22.46], [-5.23, -7.17, 22.51], [-7.32, -4.65, 23.67], [-5.23, -3.25, 24.47], [-7.32, -0.73, 25.63], [-5.23, -6.13, 25.69], [-5.24, -2.19, 27.63], [-7.31, -4.66, 27.74], [-5.26, -7.29, 28.77], [-7.41, -0.72, 29.65], [-4.86, -2.77, 31.07], [-7.44, -5.98, 30.84], [-9.4, -2.45, 7.34], [-3.14, -4.64, 6.75], [-9.41, -7.3, 7.97], [-3.14, -0.66, 8.88], [-9.41, -3.37, 10.28], [-3.14, -5.77, 10.03], [-3.14, -1.76, 12.1], [-9.41, -7.17, 12.15], [-3.14, -4.65, 13.31], [-9.41, -3.25, 14.11], [-3.14, -0.73, 15.27], [-9.41, -6.13, 15.33], [-9.41, -2.18, 17.28], [-3.14, -4.68, 17.33], [-9.41, -7.2, 18.49], [-3.14, -0.7, 19.29], [-9.41, -3.22, 20.45], [-3.14, -5.71, 20.51], [-3.14, -1.76, 22.46], [-9.41, -7.17, 22.51], [-3.14, -4.65, 23.67], [-9.41, -3.25, 24.47], [-3.14, -0.73, 25.63], [-9.41, -6.13, 25.69], [-9.4, -2.2, 27.61], [-3.14, -4.65, 27.7], [-9.49, -7.3, 28.85], [-3.12, -0.74, 29.56], [-9.32, -3.5, 30.98], [-3.41, -5.85, 30.77], [-6.94, -4.0, 43.65], [-4.54, -4.0, 42.72], [-6.3, -2.42, 41.82], [-3.91, -2.42, 40.83], [-5.69, -4.0, 39.81], [-7.48, -2.42, 38.84], [-5.11, -2.42, 37.85], [-6.9, -3.99, 36.86], [-4.51, -3.97, 35.84], [-6.33, -2.44, 34.79], [-3.91, -5.6, 34.03], [-5.7, -4.18, 33.01], [-2.76, -2.42, 43.65], [-8.72, -2.42, 42.72], [-2.12, -0.84, 41.82], [-8.09, -0.84, 40.83], [-1.5, -2.42, 39.81], [-3.29, -0.84, 38.84], [-0.92, -0.85, 37.86], [-2.72, -2.42, 36.86], [-8.68, -2.43, 35.83], [-2.14, -0.79, 34.92], [-8.12, -4.01, 33.87], [-1.52, -2.27, 33.1], [-6.94, -0.84, 43.65], [-4.54, -0.84, 42.72], [-10.48, -7.16, 41.82], [-8.09, -7.15, 40.83], [-5.69, -0.84, 39.81], [-11.66, -7.16, 38.84], [-9.29, -7.16, 37.85], [-6.9, -0.85, 36.87], [-4.51, -0.88, 35.85], [-10.48, -7.16, 34.97], [-3.94, -2.43, 33.89], [-5.69, -0.7, 33.02], [-6.94, -7.16, 43.65], [-4.54, -7.16, 42.72], [-6.3, -5.58, 41.82], [-3.91, -5.57, 40.83], [-5.69, -7.16, 39.81], [-7.48, -5.58, 38.84], [-5.11, -5.57, 37.85], [-6.9, -7.16, 36.89], [-4.5, -7.16, 35.89], [-6.32, -5.62, 34.92], [-8.08, -0.81, 33.97], [-5.63, -7.19, 32.96], [-11.12, -5.58, 43.65], [-8.72, -5.58, 42.72], [-10.48, -4.0, 41.82], [-8.09, -3.99, 40.83], [-9.87, -5.58, 39.81], [-3.29, -4.0, 38.84], [-9.29, -3.99, 37.85], [-11.08, -5.57, 36.89], [-8.68, -5.55, 35.84], [-2.14, -4.0, 34.83], [-8.08, -7.17, 34.0], [-9.86, -5.72, 33.05]], "relaxed_positions_A": [[-5.22, -2.45, 7.34], [-7.32, -4.64, 6.75], [-5.23, -7.3, 7.97], [-7.32, -0.66, 8.88], [-5.23, -3.37, 10.28], [-7.32, -5.77, 10.03], [-7.32, -1.76, 12.1], [-5.23, -7.17, 12.15], [-7.32, -4.65, 13.31], [-5.23, -3.25, 14.11], [-7.32, -0.73, 15.27], [-5.23, -6.13, 15.33], [-5.23, -2.18, 17.28], [-7.32, -4.68, 17.33], [-5.23, -7.2, 18.49], [-7.32, -0.7, 19.29], [-5.23, -3.22, 20.45], [-7.32, -5.71, 20.51], [-7.32, -1.76, 22.46], [-5.23, -7.17, 22.51], [-7.32, -4.65, 23.67], [-5.23, -3.25, 24.47], [-7.32, -0.73, 25.63], [-5.23, -6.13, 25.69], [-5.22, -2.21, 27.59], [-7.31, -4.68, 27.72], [-5.24, -7.33, 28.76], [-7.3, -0.84, 29.58], [-4.82, -2.93, 31.04], [-7.26, -5.87, 30.83], [-9.4, -2.45, 7.34], [-3.14, -4.64, 6.75], [-9.41, -7.3, 7.97], [-3.14, -0.66, 8.88], [-9.41, -3.37, 10.28], [-3.14, -5.77, 10.03], [-3.14, -1.76, 12.1], [-9.41, -7.17, 12.15], [-3.14, -4.65, 13.31], [-9.41, -3.25, 14.11], [-3.14, -0.73, 15.27], [-9.41, -6.13, 15.33], [-9.41, -2.18, 17.28], [-3.14, -4.68, 17.33], [-9.41, -7.2, 18.49], [-3.14, -0.7, 19.29], [-9.41, -3.22, 20.45], [-3.14, -5.71, 20.51], [-3.14, -1.76, 22.46], [-9.41, -7.17, 22.51], [-3.14, -4.65, 23.67], [-9.41, -3.25, 24.47], [-3.14, -0.73, 25.63], [-9.41, -6.13, 25.69], [-9.42, -2.22, 27.59], [-3.13, -4.67, 27.72], [-9.41, -7.31, 28.81], [-3.13, -0.74, 29.6], [-9.31, -3.57, 31.04], [-3.28, -6.04, 30.76], [-6.98, -3.95, 43.7], [-4.58, -3.96, 42.77], [-6.34, -2.38, 41.87], [-3.95, -2.37, 40.88], [-5.73, -3.95, 39.86], [-7.52, -2.37, 38.89], [-5.14, -2.38, 37.9], [-6.93, -3.95, 36.9], [-4.54, -3.94, 35.89], [-6.35, -2.38, 34.85], [-3.93, -5.55, 34.02], [-5.72, -4.08, 33.12], [-2.8, -2.38, 43.7], [-8.77, -2.38, 42.77], [-2.16, -0.8, 41.87], [-8.13, -0.79, 40.88], [-1.55, -2.37, 39.86], [-3.34, -0.79, 38.89], [-0.96, -0.8, 37.9], [-2.75, -2.38, 36.9], [-8.71, -2.38, 35.88], [-2.18, -0.76, 34.97], [-8.13, -3.95, 33.91], [-1.54, -2.22, 33.12], [-6.98, -0.8, 43.7], [-4.58, -0.8, 42.77], [-10.53, -7.11, 41.87], [-8.13, -7.11, 40.88], [-5.73, -0.8, 39.86], [-11.7, -7.11, 38.89], [-9.33, -7.11, 37.9], [-6.93, -0.81, 36.91], [-4.54, -0.82, 35.88], [-10.52, -7.14, 34.98], [-3.96, -2.38, 33.92], [-5.74, -0.7, 33.03], [-6.98, -7.11, 43.7], [-4.58, -7.11, 42.77], [-6.34, -5.53, 41.87], [-3.95, -5.53, 40.88], [-5.73, -7.11, 39.86], [-7.52, -5.53, 38.89], [-5.15, -5.53, 37.89], [-6.94, -7.12, 36.92], [-4.53, -7.12, 35.91], [-6.35, -5.59, 34.95], [-8.11, -0.78, 33.99], [-5.64, -7.2, 33.02], [-11.17, -5.53, 43.7], [-8.77, -5.53, 42.77], [-10.53, -3.96, 41.87], [-8.13, -3.95, 40.88], [-9.92, -5.53, 39.86], [-3.34, -3.95, 38.89], [-9.33, -3.96, 37.89], [-11.11, -5.53, 36.92], [-8.72, -5.51, 35.87], [-2.17, -3.94, 34.87], [-8.11, -7.13, 33.96], [-9.88, -5.61, 33.16]], "largest_force_eV_per_A": 0.072}, "notes_on_the_results": {"warnings": ["The Fermi level has reached r²SCAN's own conduction band, whose carriers hold it back, so the barriers are less sure. The edges are read just behind the relaxed atoms.", "The comparison with measurements had no search of the whole zone, and took every spin–orbit shift from r²SCAN, so it doesn't test how the edges of LaAsTe are found here."]}, "run_times": ["structure search with the learned potential PET-MAD and D3 (120 atoms): 114 s on 16 vCPUs (Intel Xeon).", "r²SCAN+rVV10 potentials and edges of a bulk crystal in our DFT code (12 atoms): 10 s on 16 vCPUs (Intel Xeon).", "HSE06 band edges of a bulk crystal in our DFT code (12 atoms): 24 s on 16 vCPUs (AMD EPYC).", "r²SCAN+rVV10 relaxation of a slab in our DFT code, 3 runs (60 to 120 atoms): 108 to 263 s each on 16 vCPUs (Intel Xeon).", "r²SCAN+rVV10 single point of a slab in our DFT code, 3 runs (60 to 120 atoms): 29 to 374 s each on 16 vCPUs (Intel Xeon).", "HSE06 band edges of LaAsTe, at listed points and over the zone, in our DFT code (12 atoms): 36 s on 16 vCPUs (AMD EPYC).", "HSE06 band edges of LaAsTe over the zone, without and with spin–orbit coupling, each started from r²SCAN, in our DFT code (12 atoms): 912 s on 16 vCPUs (Intel Xeon)."]}